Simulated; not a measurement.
{"formula": "Ca7In10", "space_group": "R-3m", "property": "Bader charges", "method": {"name": "r²SCAN, with Bader's analysis of the density", "program": "our DFT code", "known_error": "In our tests on over 100 crystals, our DFT code's and VASP's mean charges of an element differed by 0.01 e in the median, and by about 0.3 e at most, in perchlorates, where our DFT code's match a calculation with all the electrons."}, "notes": ["Sites are numbered by element in the order of the structure's list, and are given only where an element's atoms differ by 0.05 e or more.", "A Bader charge is not an oxidation state: in a salt it's usually smaller, and in an alloy it also counts how the atoms share the space.", "Our own script averages the atoms' charges, and gives any maximum of the density on a bond between two like atoms of a non-metal or metalloid to those atoms.", "Electrons between the atoms, as in an electride, count as an atom's unless the density has a maximum there."], "caution": "The crystal's structure or ground state is in some doubt; see the notes after the results.", "structure": {"cell": {"a": 5.962, "c": 48.33}, "sites": [["Ca", "3a", 0, 0, 0], ["Ca", "6c", 0, 0, 0.1406], ["Ca", "6c", 0, 0, 0.3728], ["Ca", "6c", 0, 0, 0.4475], ["In", "6c", 0, 0, 0.205], ["In", "6c", 0, 0, 0.3085], ["In", "18h", 0.163, 0.837, 0.924]], "relaxed_in": "r²SCAN", "starting_structure": "a guess, made by putting other elements into a known structure and scaling its cell"}, "values": {"mean_charges_e": {"Ca": 1.31, "In": -0.92}, "charges_of_unlike_sites_e": {"Ca1": 1.37, "Ca2": 1.3, "Ca3": 1.32, "Ca4": 1.29, "In1": -1.61, "In2": -1.09, "In3": -0.63}, "mean_basin_volumes_Å3": {"Ca": 17.8, "In": 37.2}}, "ground_state": {"method": "r²SCAN", "program": "our DFT code", "energy_above_hull_meV_per_atom": 129, "magnetic_order": "none"}, "notes_on_the_results": {"notes": ["The remaining notes are on the crystal's structure and ground state.", "The crystal's relaxation moved far from the starting structure."]}, "run_times": {"this_property": ["Our DFT code, r²SCAN single point with Bader charges (17 atoms, 196 k-points): 17 s on 16 vCPUs (Intel Xeon)."]}}